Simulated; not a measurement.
{"material": "P6₃/mmc Zr₂InN(0001) on Pnma LaYO₃(100)", "family": "metals on semiconductors and insulators", "design": {"substrate": "LaYO3", "film": "Zr2InN", "fit": 1}, "method": "One abrupt interface between two stoichiometric slabs in vacuum, at 0 K, with the film strained to the substrate. Indices are on the axes of each space group's standard setting. Each crystal was relaxed beforehand in r²SCAN+rVV10 in VASP. The learned potential PET-MAD ranked its faces and endings, and with D3 chose the arrangement, and but for magnetic metals and some other magnets set the film's thinning and inner displacements and each slab's far face, which DFT holds as they are. r²SCAN+rVV10 in our DFT code (PAW, 480 eV, dipole correction) relaxed up to 6 Å on each side of the interface, and the same atoms of each slab alone, for up to three pairs of endings. The values are those of the pair with the highest work of separation less the cost of its two cuts, which is the potential's less what the bare slabs gain in DFT. Band edges are those of the unstrained bulk crystals in HSE06, plus any spin–orbit shift from r²SCAN in VASP, lined up by the atoms' potentials in each slab's middle, and followed to the interface along any field there.", "check_against_measurements": {"summary": "The barriers were compared with published measurements on 249 pairs, whatever face was measured and with a pair's two barriers related by its measured gap, and were 0.45 eV off for electrons and 0.53 for holes (root mean square), with the largest misses on wide gaps. Their differences between two substrates under one metal beat predicting none, though for electrons only narrowly without the gaps of over 5 eV, but those between two metals on one substrate didn't: they were 0.44 eV off against 0.38, though 70% of those measured at 0.2 eV or more had the right sign. The works were compared with those of 62 pairs, mostly from liquid drops on ceramics or glass and then raised by 28% (the median by which the solid metals' calculated surface energies exceed their liquids' measured surface tensions), and were 0.76 J/m² too high on average, most of all on nitrides, SiC and diamond, and their differences were worse than predicting none (1.04 against 0.54 J/m²). The dipole is unchecked. Where two metals' barriers were calculated to differ by 0.65 eV or more, the measured difference was typically a third of that, so a ranking of metals is the calculation's, and may not hold in real contacts. The 25 electron barriers that were calculated at 0.6 eV or less, with 1.5 eV or more for holes, were 0.5 eV too low on average. About a fifth of the library was added after this comparison: most of its magnets, ordered alloys and semimetals, every crystal of over 24 atoms, and those with Pr, Nd or a noble gas. Eleven electron barriers with those metals, seven of them Cr's, were then 0.77 eV off, or 0.43 without Cr on BN, which was 2.2 eV too low. Three more were stopped unfinished.", "properties": {"electron barrier": {"bar": "missed, with an error in a change of substrate of 0.63 eV, against a bar of 0.40 and 1.31 for predicting no change", "least_change_taken_as_resolved": "0.65 eV"}, "hole barrier": {"bar": "missed, with an error in a change of substrate of 0.80 eV, against a bar of 0.40 and 1.71 for predicting no change", "least_change_taken_as_resolved": "0.8 eV"}}, "failed": {"a barrier's change between two metals on one substrate": "an error of 0.44 eV, against a bar of 0.40 and 0.38 for predicting no change", "work of separation": "an error in a change of 1.04 J/m², against a bar of 0.45 and 0.54 for predicting no change"}}, "known_limit": "Against measurements of liquid metals on crystals with a gap, this method's works of separation did worse than predicting no change. They are those of ideal, clean faces, and can be many times the measured ones, above all on diamond, SiC and nitrides.", "warnings": ["Nothing tests how far the two crystals would react in time, or whether this interface could be grown. Other faces, endings or oxygen contents can give very different values."], "caution": "Some of these results are doubtful; see the notes after them.", "substrate": {"formula": "LaYO3", "space_group": "Pnma", "lattice_lengths_A": [6.075, 8.487, 5.868], "face": "(100)", "cells_in_the_ending": 1, "outer_planes_before_relaxing": "O₂, LaO at 0.8 Å, Y₂ at 1.2 Å, LaO at 1.5 Å", "on_the_relaxed_bare_face": "each element's outermost atom lies at a depth of 0.0 Å for O, 0.6 Å for La and 0.8 Å for Y", "hse06_gap_eV": 6.36, "r2scan_rvv10_gap_without_spin_orbit_coupling_eV": 4.99, "spin_orbit_coupling_included": true, "bare_ionisation_energy_eV": 6.52, "bare_electron_affinity_eV": 0.17}, "film": {"formula": "Zr2InN", "space_group": "P6_3/mmc", "lattice_lengths_A": [3.285, 3.285, 14.876], "face": "(0001)", "cells_in_the_ending": 1, "outer_planes_before_relaxing": "Zr, N at 1.3 Å, Zr at 2.5 Å", "on_the_relaxed_bare_face": "each element's outermost atom lies at a depth of 0.0 Å for Zr, 1.3 Å for N and 5.0 Å for In", "note": "The lattice lengths are the unstrained crystal's, and the bare levels the strained film's.", "bare_work_function_eV": 4.56}, "fit": "11 cells of Zr₂InN(0001) on 2 of LaYO₃(100), with [5-4-10] along [010], in 99.6 Å² and 208 atoms; the film is strained by +1.1% and −4.2% in the plane and +1.1% along its normal", "values": {"electron_barrier_eV": 1.73, "hole_barrier_eV": 4.62, "work_of_separation_J_per_m2": 2.15, "shortest_distance_across_A": 2.11, "interface_dipole_eV": 2.66}, "standard_errors": {}, "definitions": {"electron_barrier_eV": "The substrate's conduction edge less the Fermi level.", "hole_barrier_eV": "The Fermi level less the substrate's valence edge.", "work_of_separation_J_per_m2": "The energy to part the interface into two relaxed slabs, with the film still strained.", "shortest_distance_across_A": "The shortest distance between an atom of the substrate and one of the film.", "interface_dipole_eV": "How far joining raises the film's levels against the substrate's, from where a common vacuum level puts them."}, "search": ["the learned potential PET-MAD, with D3's dispersion, relaxed 32 placings of 2 pairs of endings, and has a work of separation of 2.01 J/m² for this one", "LaYO₃ ends, before relaxing and in one cell of its face, in O₂, LaO at 0.8 Å, Y₂ at 1.2 Å, LaO at 1.5 Å", "Zr₂InN ends, before relaxing and in one cell of its face, in Zr, N at 1.3 Å, Zr at 2.5 Å"], "other_endings": ["in the same DFT with Zr₂InN ending in In, Zr at 2.5 Å, which ranks 1.16 J/m² behind: electron barrier 2.59 eV, hole barrier 3.77 eV, dipole +1.40 eV and work of separation 1.02 J/m², with a bare work function of 4.15 eV for Zr₂InN and In–O nearest across (its joined cell's furthest atom, of O, moved 0.68 Å)"], "bonding": "shortest distance across 2.11 Å (Zr–O, the film's atom first); contacts within 1.17 times their covalent radii and 0.7 Å of both atoms' shortest: Zr–O 11.0 per nm² at 2.11–2.62 Å, Zr–Y 1.0 per nm² at 3.30 Å, Zr–La 2.0 per nm² at 3.35–3.93 Å", "structure": {"cell_A": [[0.0, 8.487, 0.0], [-11.735, 0.0, 0.0], [0.0, 0.0, 44.8]], "symbols": "O O O La Y Y La O O O O O O La Y Y La O O O O O O La Y Y La O O O O O O La Y Y La O O O O O O La Y Y La O O O O O O La Y Y La O O O O O O La Y Y La O O O O O O La Y Y La O O O O O O La Y Y La O O O O O O La Y Y La O O O O O O La Y Y La O O O O O O La Y Y La O O O In Zr N Zr In Zr N Zr In Zr N Zr In Zr N Zr In Zr N Zr In Zr N Zr In Zr N Zr In Zr N Zr In Zr N Zr In Zr N Zr In Zr N Zr In Zr N Zr In Zr N Zr In Zr N Zr In Zr N Zr In Zr N Zr In Zr N Zr In Zr N Zr In Zr N Zr In Zr N Zr In Zr N Zr In Zr N Zr", "substrate_atoms": 120, "positions_from_the_learned_potential_A": [[-0.75, 4.11, 6.65], [-0.75, 0.13, 6.65], [-3.59, 2.12, 7.11], [-5.92, 6.36, 7.3], [-2.77, 0.1, 7.51], [-2.77, 4.14, 7.51], [-11.67, 2.12, 7.6], [-2.29, 6.36, 7.72], [-4.6, 4.88, 8.67], [-4.6, 7.86, 8.67], [-1.86, 3.69, 9.38], [-1.86, 0.55, 9.38], [-5.1, 2.12, 10.06], [-3.07, 6.37, 10.14], [-5.84, 0.01, 10.46], [-5.84, 4.23, 10.46], [-2.85, 2.12, 10.82], [-0.72, 6.37, 10.76], [-4.06, 4.83, 11.67], [-4.06, 7.9, 11.67], [-1.13, 3.66, 12.35], [-1.13, 0.59, 12.35], [-3.7, 2.12, 13.16], [-5.77, 6.37, 13.22], [-2.93, 0.0, 13.52], [-2.93, 4.24, 13.52], [-0.09, 2.12, 13.83], [-2.17, 6.37, 13.89], [-4.74, 4.83, 14.7], [-4.74, 7.9, 14.7], [-1.81, 3.66, 15.38], [-1.81, 0.59, 15.38], [-5.1, 2.12, 16.2], [-3.03, 6.37, 16.26], [-5.87, 0.0, 16.56], [-5.87, 4.24, 16.56], [-2.84, 2.12, 16.86], [-0.76, 6.37, 16.93], [-4.06, 4.83, 17.74], [-4.06, 7.9, 17.74], [-1.13, 3.66, 18.42], [-1.13, 0.59, 18.42], [-3.56, 2.14, 19.31], [-5.77, 6.36, 19.27], [-2.9, 8.43, 19.57], [-2.89, 4.32, 19.56], [-0.14, 2.13, 19.88], [-2.12, 6.39, 20.07], [-4.71, 4.8, 20.8], [-4.77, 7.91, 20.73], [-1.75, 3.8, 21.47], [-1.7, 0.7, 21.31], [-5.37, 2.1, 21.99], [-3.29, 6.31, 22.34], [-5.89, 0.02, 22.68], [-5.96, 4.17, 22.63], [-3.07, 2.15, 22.59], [-1.14, 6.37, 23.69], [-4.01, 4.38, 23.91], [-3.72, 8.35, 23.38], [-6.62, 4.11, 6.65], [-6.62, 0.13, 6.65], [-9.45, 2.12, 7.11], [-0.05, 6.36, 7.3], [-8.63, 0.1, 7.51], [-8.63, 4.14, 7.51], [-5.81, 2.12, 7.6], [-8.16, 6.36, 7.72], [-10.47, 4.88, 8.67], [-10.47, 7.86, 8.67], [-7.73, 3.69, 9.38], [-7.73, 0.55, 9.38], [-10.96, 2.12, 10.06], [-8.94, 6.37, 10.14], [-11.71, 0.01, 10.46], [-11.7, 4.23, 10.46], [-8.71, 2.12, 10.82], [-6.59, 6.37, 10.76], [-9.93, 4.83, 11.67], [-9.93, 7.9, 11.67], [-6.99, 3.66, 12.35], [-6.99, 0.59, 12.35], [-9.56, 2.12, 13.16], [-11.64, 6.37, 13.22], [-8.8, 0.0, 13.52], [-8.8, 4.24, 13.52], [-5.96, 2.12, 13.83], [-8.04, 6.37, 13.89], [-10.61, 4.83, 14.7], [-10.61, 7.9, 14.7], [-7.68, 3.66, 15.38], [-7.68, 0.59, 15.38], [-10.97, 2.12, 16.2], [-8.89, 6.37, 16.26], [0.0, 0.0, 16.56], [0.0, 4.24, 16.56], [-8.71, 2.12, 16.86], [-6.63, 6.37, 16.93], [-9.93, 4.83, 17.74], [-9.93, 7.9, 17.74], [-6.99, 3.66, 18.42], [-6.99, 0.59, 18.42], [-9.48, 2.11, 19.46], [-11.6, 6.36, 19.32], [-8.8, 8.45, 19.57], [-8.81, 4.26, 19.57], [-5.8, 2.11, 19.69], [-8.04, 6.35, 19.93], [-10.57, 4.92, 20.97], [-10.58, 7.82, 20.95], [-7.85, 3.98, 21.58], [-7.85, 0.17, 21.64], [-11.08, 2.13, 22.19], [-8.82, 6.34, 22.26], [-0.14, 0.04, 22.66], [-0.07, 4.22, 22.77], [-8.82, 2.08, 22.52], [-6.01, 6.32, 23.14], [-9.82, 5.06, 24.18], [-10.34, 8.01, 24.27], [-9.44, 4.96, 38.15], [-8.03, 3.71, 35.63], [-9.82, 3.2, 34.38], [-9.46, 5.0, 33.1], [-8.06, 3.75, 30.61], [-9.44, 4.98, 28.17], [-9.79, 3.14, 26.91], [-8.04, 3.71, 25.59], [-7.31, 7.28, 38.15], [-5.9, 6.02, 35.63], [-7.68, 5.51, 34.38], [-7.33, 7.32, 33.1], [-5.93, 6.06, 30.61], [-7.3, 7.29, 28.12], [-7.67, 5.51, 26.84], [-5.99, 6.14, 25.3], [-8.38, 1.88, 38.15], [-6.97, 0.62, 35.63], [-8.75, 0.11, 34.38], [-8.39, 1.91, 33.1], [-7.0, 0.66, 30.61], [-8.39, 1.91, 28.16], [-8.77, 0.08, 26.87], [-6.98, 0.67, 25.73], [-4.11, 6.51, 38.15], [-2.7, 5.25, 35.63], [-4.48, 4.74, 34.38], [-4.13, 6.54, 33.1], [-2.73, 5.29, 30.61], [-4.12, 6.54, 28.04], [-4.45, 4.76, 26.8], [-2.67, 5.16, 25.48], [-5.18, 1.1, 38.15], [-3.77, 8.34, 35.63], [-5.55, 7.83, 34.38], [-5.19, 1.14, 33.1], [-3.8, 8.38, 30.61], [-5.17, 1.15, 28.12], [-5.52, 7.82, 26.85], [-3.76, 8.42, 25.42], [-6.24, 4.19, 38.15], [-4.83, 2.94, 35.63], [-6.62, 2.43, 34.38], [-6.26, 4.23, 33.1], [-4.86, 2.97, 30.61], [-6.24, 4.25, 28.09], [-6.6, 2.47, 26.85], [-4.81, 3.02, 25.56], [-0.91, 5.73, 38.15], [-11.23, 4.48, 35.63], [-1.28, 3.97, 34.38], [-0.92, 5.77, 33.1], [-11.26, 4.52, 30.61], [-0.93, 5.75, 28.15], [-1.27, 3.95, 26.93], [-11.15, 4.4, 25.78], [-1.98, 0.33, 38.15], [-0.57, 7.57, 35.63], [-2.35, 7.06, 34.38], [-1.99, 0.37, 33.1], [-0.6, 7.6, 30.61], [-1.99, 0.32, 28.13], [-2.36, 7.01, 26.78], [-0.58, 7.48, 25.61], [-3.04, 3.42, 38.15], [-1.63, 2.17, 35.63], [-3.42, 1.66, 34.38], [-3.06, 3.46, 33.1], [-1.66, 2.2, 30.61], [-3.04, 3.44, 28.13], [-3.39, 1.64, 26.9], [-1.55, 2.13, 25.69], [-10.51, 8.05, 38.15], [-9.1, 6.8, 35.63], [-10.88, 6.29, 34.38], [-10.53, 8.09, 33.1], [-9.13, 6.83, 30.61], [-10.52, 8.05, 28.17], [-10.88, 6.28, 26.88], [-9.14, 6.77, 25.62], [-11.58, 2.65, 38.15], [-10.17, 1.4, 35.63], [-0.22, 0.89, 34.38], [-11.59, 2.69, 33.1], [-10.2, 1.43, 30.61], [-11.59, 2.63, 28.19], [-0.2, 0.8, 26.91], [-10.19, 1.3, 25.63]], "relaxed_positions_A": [[-0.75, 4.11, 6.65], [-0.75, 0.13, 6.65], [-3.59, 2.12, 7.11], [-5.92, 6.36, 7.3], [-2.77, 0.1, 7.51], [-2.77, 4.14, 7.51], [-11.67, 2.12, 7.6], [-2.29, 6.36, 7.72], [-4.6, 4.88, 8.67], [-4.6, 7.86, 8.67], [-1.86, 3.69, 9.38], [-1.86, 0.55, 9.38], [-5.1, 2.12, 10.06], [-3.07, 6.37, 10.14], [-5.84, 0.01, 10.46], [-5.84, 4.23, 10.46], [-2.85, 2.12, 10.82], [-0.72, 6.37, 10.76], [-4.06, 4.83, 11.67], [-4.06, 7.9, 11.67], [-1.13, 3.66, 12.35], [-1.13, 0.59, 12.35], [-3.7, 2.12, 13.16], [-5.77, 6.37, 13.22], [-2.93, 0.0, 13.52], [-2.93, 4.24, 13.52], [-0.09, 2.12, 13.83], [-2.17, 6.37, 13.89], [-4.74, 4.83, 14.7], [-4.74, 7.9, 14.7], [-1.81, 3.66, 15.38], [-1.81, 0.59, 15.38], [-5.1, 2.12, 16.2], [-3.03, 6.37, 16.26], [-5.87, 0.0, 16.56], [-5.87, 4.24, 16.56], [-2.84, 2.12, 16.86], [-0.76, 6.37, 16.93], [-4.06, 4.83, 17.74], [-4.06, 7.9, 17.74], [-1.13, 3.66, 18.42], [-1.13, 0.59, 18.42], [-3.58, 2.14, 19.22], [-5.73, 6.36, 19.3], [-2.9, 8.46, 19.61], [-2.88, 4.29, 19.61], [-0.1, 2.12, 19.92], [-2.14, 6.39, 19.99], [-4.73, 4.77, 20.79], [-4.79, 7.93, 20.71], [-1.74, 3.81, 21.49], [-1.7, 0.73, 21.32], [-5.29, 2.08, 21.98], [-3.25, 6.32, 22.43], [-5.86, 0.04, 22.73], [-5.87, 4.1, 22.66], [-2.98, 2.13, 22.77], [-0.95, 6.5, 23.16], [-4.02, 4.29, 23.94], [-3.75, 8.35, 23.37], [-6.62, 4.11, 6.65], [-6.62, 0.13, 6.65], [-9.45, 2.12, 7.11], [-0.05, 6.36, 7.3], [-8.63, 0.1, 7.51], [-8.63, 4.14, 7.51], [-5.81, 2.12, 7.6], [-8.16, 6.36, 7.72], [-10.47, 4.88, 8.67], [-10.47, 7.86, 8.67], [-7.73, 3.69, 9.38], [-7.73, 0.55, 9.38], [-10.96, 2.12, 10.06], [-8.94, 6.37, 10.14], [-11.71, 0.01, 10.46], [-11.7, 4.23, 10.46], [-8.71, 2.12, 10.82], [-6.59, 6.37, 10.76], [-9.93, 4.83, 11.67], [-9.93, 7.9, 11.67], [-6.99, 3.66, 12.35], [-6.99, 0.59, 12.35], [-9.56, 2.12, 13.16], [-11.64, 6.37, 13.22], [-8.8, 0.0, 13.52], [-8.8, 4.24, 13.52], [-5.96, 2.12, 13.83], [-8.04, 6.37, 13.89], [-10.61, 4.83, 14.7], [-10.61, 7.9, 14.7], [-7.68, 3.66, 15.38], [-7.68, 0.59, 15.38], [-10.97, 2.12, 16.2], [-8.89, 6.37, 16.26], [0.0, 0.0, 16.56], [0.0, 4.24, 16.56], [-8.71, 2.12, 16.86], [-6.63, 6.37, 16.93], [-9.93, 4.83, 17.74], [-9.93, 7.9, 17.74], [-6.99, 3.66, 18.42], [-6.99, 0.59, 18.42], [-9.46, 2.13, 19.36], [-11.64, 6.4, 19.32], [-8.79, 8.45, 19.62], [-8.8, 4.28, 19.6], [-5.8, 2.1, 19.73], [-8.0, 6.37, 19.95], [-10.54, 4.96, 20.91], [-10.66, 7.98, 20.79], [-7.81, 3.98, 21.62], [-7.85, 0.23, 21.66], [-11.04, 2.2, 22.17], [-8.6, 6.28, 22.4], [-0.09, 0.0, 22.61], [-0.03, 4.41, 22.69], [-8.84, 2.1, 22.61], [-6.05, 6.29, 23.1], [-9.84, 5.01, 24.2], [-10.45, 8.02, 24.33], [-9.5, 4.91, 38.23], [-8.09, 3.66, 35.7], [-9.87, 3.15, 34.46], [-9.52, 4.95, 33.17], [-8.12, 3.7, 30.68], [-9.5, 4.95, 28.22], [-9.85, 3.13, 26.97], [-8.12, 3.69, 25.66], [-7.37, 7.23, 38.23], [-5.96, 5.98, 35.7], [-7.74, 5.47, 34.46], [-7.38, 7.27, 33.17], [-5.99, 6.01, 30.68], [-7.38, 7.26, 28.15], [-7.71, 5.48, 26.88], [-6.04, 6.11, 25.34], [-8.43, 1.83, 38.23], [-7.02, 0.58, 35.7], [-8.81, 0.07, 34.46], [-8.45, 1.87, 33.17], [-7.06, 0.61, 30.68], [-8.44, 1.86, 28.21], [-8.83, 0.05, 26.93], [-7.02, 0.62, 25.77], [-4.17, 6.46, 38.23], [-2.76, 5.21, 35.7], [-4.54, 4.7, 34.46], [-4.18, 6.5, 33.17], [-2.79, 5.24, 30.68], [-4.2, 6.5, 28.1], [-4.54, 4.73, 26.87], [-2.78, 5.11, 25.61], [-5.23, 1.06, 38.23], [-3.82, 8.29, 35.7], [-5.61, 7.78, 34.46], [-5.25, 1.09, 33.17], [-3.85, 8.33, 30.68], [-5.25, 1.1, 28.15], [-5.57, 7.76, 26.89], [-3.79, 8.33, 25.47], [-6.3, 4.14, 38.23], [-4.89, 2.89, 35.7], [-6.67, 2.38, 34.46], [-6.32, 4.18, 33.17], [-4.92, 2.93, 30.68], [-6.31, 4.22, 28.14], [-6.67, 2.44, 26.91], [-4.87, 2.93, 25.66], [-0.97, 5.69, 38.23], [-11.29, 4.43, 35.7], [-1.34, 3.92, 34.46], [-0.98, 5.72, 33.17], [-11.32, 4.47, 30.68], [-0.99, 5.72, 28.2], [-1.33, 3.92, 27.02], [-11.23, 4.35, 25.8], [-2.03, 0.28, 38.23], [-0.62, 7.52, 35.7], [-2.41, 7.01, 34.46], [-2.05, 0.32, 33.17], [-0.65, 7.56, 30.68], [-2.05, 0.26, 28.18], [-2.43, 6.97, 26.89], [-0.64, 7.44, 25.59], [-3.1, 3.37, 38.23], [-1.69, 2.12, 35.7], [-3.47, 1.61, 34.46], [-3.12, 3.41, 33.17], [-1.72, 2.15, 30.68], [-3.11, 3.4, 28.2], [-3.47, 1.57, 26.98], [-1.63, 2.08, 25.83], [-10.57, 8.0, 38.23], [-9.16, 6.75, 35.7], [-10.94, 6.24, 34.46], [-10.58, 8.04, 33.17], [-9.19, 6.78, 30.68], [-10.57, 8.01, 28.22], [-10.96, 6.22, 26.92], [-9.21, 6.75, 25.67], [-11.64, 2.6, 38.23], [-10.22, 1.35, 35.7], [-0.27, 0.84, 34.46], [-11.65, 2.64, 33.17], [-10.26, 1.38, 30.68], [-11.64, 2.59, 28.25], [-0.27, 0.72, 26.97], [-10.25, 1.25, 25.73]], "largest_force_eV_per_A": 0.078}, "notes_on_the_results": {"warnings": ["The crystals have begun to react or mix, and the values include that. These atoms have lost at least half of their shortest bonds to their own crystal, and are bonded to the other: 1 O of LaYO₃ (from La to Zr)."]}, "run_times": ["structure search with the learned potential PET-MAD and D3 (208 atoms): 258 s on 16 vCPUs (Intel Xeon).", "r²SCAN+rVV10 potentials and edges of a bulk crystal in our DFT code (20 atoms): 8 s on 16 vCPUs (AMD EPYC).", "HSE06 band edges of a bulk crystal in our DFT code (20 atoms): 29 s on 60 vCPUs (AMD EPYC).", "r²SCAN+rVV10 relaxation of a slab in our DFT code, 5 runs (88 to 208 atoms): 89 to 1,657 s each on 16 vCPUs (Intel Xeon).", "r²SCAN+rVV10 single point of a slab in our DFT code, 2 runs (208 atoms): 255 to 408 s each on 60 vCPUs (AMD EPYC, Intel Xeon).", "r²SCAN+rVV10 single point of a slab in our DFT code, 3 runs (88 to 120 atoms): 50 to 324 s each on 16 vCPUs (Intel Xeon)."]}